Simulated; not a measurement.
{"formula": "La2Pt4In3Sn", "space_group": "P-4m2", "property": "orbital make-up of the electronic states", "method": {"name": "r²SCAN, with Löwdin's projections of the states", "program": "our DFT code", "known_error": "In our tests on 61 crystals, our DFT code and VASP agreed within 0.05 eV on a centre and 1 point on a share nine times in ten, but another choice of orbitals often changes a share by 10 to 60% of itself, and typically moves a centre by 0.1 eV, or by 0.3 for an early metal's d and 0.7 for a metal's p."}, "notes": ["Our DFT code projects the states on free atoms' orbitals, made orthogonal by Löwdin's method, and our own script averages over energy, so counts and shares are approximate.", "A shell's centre is the mean energy of the middle 80% of its filled states, over all its element's atoms, and its marks are the means around their 10% and 90% points. Its count includes its share of the bonds, so a formally empty shell has one too.", "Energies are from the Fermi level, and states are counted down to −12 eV, or −17 for La 5d, In 5s, In 5p, Sn 5s and Sn 5p. A shell may have gaps between its marks, so its centre is a mean and needn't be a level. Weight in a distant band can pull a mark far out, and the centre too.", "Densities of states are of both spins, and are converged to about 5%, except beside narrow peaks and in dips. Those at the Fermi level are averaged over about 0.1 eV, so beside a steep edge they take in its tail.", "The rest of the states lies in shells that aren't named, such as most elements' outer s, or in no orbital, as between the atoms. Most metals' empty p shells aren't projected on, so their neighbours' counts and shares take in part of that weight.", "The d shell of La is wide enough to take in part of the neighbours' states, so its weight in the filled states and at the Fermi level can be too high.", "The f shell of La is empty in the free atom, so its count is mixed in from other states, and its weight in the filled states and at the Fermi level depends much on the projection.", "These states are calculated without spin–orbit coupling, which would split In 5p, Pt 5d and Sn 5p."], "values": {"filled_shells": {"La 5d": {"electrons_per_atom": 1.9, "centre_eV": -2.49, "lower_mark_eV": -6.4, "upper_mark_eV": -0.3}, "La 4f": {"electrons_per_atom": 0.2, "centre_eV": -1.83, "lower_mark_eV": -4.4, "upper_mark_eV": -0.2}, "Pt 5d": {"electrons_per_atom": 9.0, "centre_eV": -3.27, "lower_mark_eV": -4.6, "upper_mark_eV": -1.9}, "In 5s": {"electrons_per_atom": 1.2, "centre_eV": -6.08, "lower_mark_eV": -8.1, "upper_mark_eV": -1.5}, "In 5p": {"electrons_per_atom": 2.1, "centre_eV": -3.06, "lower_mark_eV": -6.1, "upper_mark_eV": -0.4}, "Sn 5s": {"electrons_per_atom": 1.3, "centre_eV": -7.79, "lower_mark_eV": -9.5, "upper_mark_eV": -2.5}, "Sn 5p": {"electrons_per_atom": 2.7, "centre_eV": -3.26, "lower_mark_eV": -6.4, "upper_mark_eV": -0.5}}, "states_at_the_fermi_level_per_eV_per_atom": 0.55, "mean_states_per_eV_per_atom_in_ranges_from_the_fermi_level": {"−1.5 to 0 eV": 0.5, "−0.3 to 0 eV": 0.54, "0 to 0.3 eV": 0.57, "0 to 1.5 eV": 0.52}, "shares_at_the_fermi_level_percent": {"La 5d": 30, "In 5p": 29, "Pt 5d": 18, "Sn 5p": 6, "In 5s": 4, "La 4f": 4, "the rest": 9}, "states_at_the_fermi_level_per_eV_per_atom_of_its_element": {"La 5d": 0.84, "La 4f": 0.1, "Pt 5d": 0.25, "In 5s": 0.07, "In 5p": 0.54, "Sn 5s": 0.024, "Sn 5p": 0.32}}, "structure": {"cell": {"a": 4.702, "c": 10.372}, "sites": [["La", "2g", 0, 0.5, 0.2376], ["Pt", "1a", 0, 0, 0], ["Pt", "1b", 0.5, 0.5, 0], ["Pt", "2g", 0, 0.5, 0.6263], ["In", "1c", 0.5, 0.5, 0.5], ["In", "2g", 0, 0.5, 0.8774], ["Sn", "1d", 0, 0, 0.5]], "relaxed_in": "r²SCAN", "starting_structure": "a guess, made by putting other elements into a known structure and scaling its cell"}, "ground_state": {"method": "r²SCAN", "program": "our DFT code", "energy_above_hull_meV_per_atom": 51, "magnetic_order": "none"}, "notes_on_the_results": {"notes": ["Within 1.5 eV of the Fermi level the density of states, per eV and atom and averaged over about 0.1 eV, is highest (0.65) at the upper end of that range. Within 1.5 eV of the Fermi level it is lowest (0.29) at −1.30 eV."]}, "run_times": {"this_property": ["Our DFT code, r²SCAN single point with density of states (10 atoms, 256 k-points, 1,372-point k-mesh for the density of states): 47 s on 16 vCPUs (Intel Xeon)."]}}